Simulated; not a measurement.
{"series": "Wet etching by H₂PO₄⁻, with 3 further water molecules: Si–OSiH₃, with OH or CH₃ on the centre", "what_changes": "the number of CH₃ groups on the centre", "about": "These values are gathered from the members' own records, and the series may have further members that aren't given here. A pair of members is compared in the methods that have both. The methods disagree on it if two put it in opposite orders, each by more than any stated margin, and it's otherwise too close to tell if one is within that margin. Signs are counted likewise. A percentage is null where the mean size is within the margin. Agreement between methods doesn't show that they're right.", "quantities": [{"quantity": "the free-energy barrier at 25 °C, in kJ/mol, as the largest rise from the separate reactants, their complex or an intermediate", "methods_and_checks": ["Each cluster is a free molecule, whose name gives the bond that breaks after a dash, or as atoms 1 and 2 of its SMILES, and one step's rate isn't a film's etch rate. The functionals' values are def2-TZVPD single points by PySCF 2.15.1, in SMD water unless another continuum is named, on B3LYP-D4's structures, which a learned potential proposed, and with B3LYP-D4's vibrations. Any CCSD(T) is Psi4 1.11's DLPNO, with MP2's correction to the basis limit and ωB97M-V's solvation. The separate reactants are the cluster alone, and the etchant with its waters, each at 1 mol/L but for water, which is pure. Every method's barrier is along the path whose top is the lowest found by ωB97M-V, though it may start from a minimum beside that path, and every method's highest free energy is on that same path, which needn't be the lowest by the other methods. These calculations missed their check against measurements. ωB97M-V's barriers are 13 kJ/mol (17%) off on average for molecules in water, and order 49 of 53 clearly different pairs rightly, but its differences are about as far off as the measured ones are large. Against films' etch rates it's 27 kJ/mol (30%) off for Si, Ge and their compounds, and 44 (54%) too low for metals' oxides. It orders only 24 of 35 clear pairs of films rightly, and wrongly makes nitride faster than silica in dilute HF, and Ge slower than Si in H₂O₂."], "members": [{"member": "Si(OH)₃–OSiH₃", "note": "Associative.", "ωB97M-V": 61.8, "PBE0-D3(BJ)": 65.4, "r²SCAN-D4": 62.1, "LC-ωPBE-D3(BJ)": 64.2}, {"member": "Si(CH₃)(OH)₂–OSiH₃", "note": "Associative.", "ωB97M-V": 72.9, "PBE0-D3(BJ)": 71.5, "r²SCAN-D4": 68.8, "LC-ωPBE-D3(BJ)": 68.5, "ωB97M-V in C-PCM": 66.1}, {"member": "Si(CH₃)₂(OH)–OSiH₃", "note": "Associative.", "ωB97M-V": 98.8, "PBE0-D3(BJ)": 97.6, "r²SCAN-D4": 90.6, "LC-ωPBE-D3(BJ)": 98.2}, {"member": "Si(CH₃)₃–OSiH₃", "note": "Direct.", "ωB97M-V": 115.0, "PBE0-D3(BJ)": 119.5, "r²SCAN-D4": 114.4, "LC-ωPBE-D3(BJ)": 119.5, "ωB97M-V in C-PCM": 117.5}]}, {"quantity": "the path's highest free energy above the separate reactants at 25 °C, in kJ/mol", "methods_and_checks": ["Each cluster is a free molecule, whose name gives the bond that breaks after a dash, or as atoms 1 and 2 of its SMILES, and one step's rate isn't a film's etch rate. The functionals' values are def2-TZVPD single points by PySCF 2.15.1, in SMD water unless another continuum is named, on B3LYP-D4's structures, which a learned potential proposed, and with B3LYP-D4's vibrations. Any CCSD(T) is Psi4 1.11's DLPNO, with MP2's correction to the basis limit and ωB97M-V's solvation. The separate reactants are the cluster alone, and the etchant with its waters, each at 1 mol/L but for water, which is pure. Every method's barrier is along the path whose top is the lowest found by ωB97M-V, though it may start from a minimum beside that path, and every method's highest free energy is on that same path, which needn't be the lowest by the other methods. These calculations missed their check against measurements. ωB97M-V's barriers are 13 kJ/mol (17%) off on average for molecules in water, and order 49 of 53 clearly different pairs rightly, but its differences are about as far off as the measured ones are large. Against films' etch rates it's 27 kJ/mol (30%) off for Si, Ge and their compounds, and 44 (54%) too low for metals' oxides. It orders only 24 of 35 clear pairs of films rightly, and wrongly makes nitride faster than silica in dilute HF, and Ge slower than Si in H₂O₂."], "members": [{"member": "Si(OH)₃–OSiH₃", "ωB97M-V": 61.8, "PBE0-D3(BJ)": 63.8, "r²SCAN-D4": 59.5, "LC-ωPBE-D3(BJ)": 64.2}, {"member": "Si(CH₃)(OH)₂–OSiH₃", "ωB97M-V": 72.9, "PBE0-D3(BJ)": 69.2, "r²SCAN-D4": 65.8, "LC-ωPBE-D3(BJ)": 68.5, "ωB97M-V in C-PCM": 66.1}, {"member": "Si(CH₃)₂(OH)–OSiH₃", "ωB97M-V": 98.8, "PBE0-D3(BJ)": 97.6, "r²SCAN-D4": 90.6, "LC-ωPBE-D3(BJ)": 98.2}, {"member": "Si(CH₃)₃–OSiH₃", "ωB97M-V": 115.0, "PBE0-D3(BJ)": 119.5, "r²SCAN-D4": 114.4, "LC-ωPBE-D3(BJ)": 119.5, "ωB97M-V in C-PCM": 117.5}]}]}